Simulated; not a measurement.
{"reaction": "Ru(NH2)2Cl2 + NH3 → Ru(NH2)3Cl + HCl", "what": "Protolysis in the gas: the NH2 of NH3 takes the place of Cl on Ru, and that leaves with its H.", "about": "One reaction of two uncharged molecules in the gas. The first is a precursor for atomic layer or chemical vapour deposition, a fragment of one or the product of its earlier exchanges, and the other a co-reactant, etchant, by-product or radical that it may meet. Such reactions run where doses overlap, and are only analogues of those on a surface. The reaction was listed by rule, so the same pair may react faster in another way, and its molecules may never have been made. Each is taken as a monomer, though some, such as BH3 and many of Al's, dimerise. Formulas show which atoms are joined, and no multiple bonds.", "method": {"program": "PySCF 2.15.1, in Gaussian basis sets with density fitting. Elements beyond Kr have scalar-relativistic core potentials, and lighter ones no relativity.", "search": "The learned potential OrbMol-v2 searched each molecule's shapes, conformers and spins. It sought the path from random guesses with the bonds half made, and by drawing the free molecules together, and followed each saddle down on both sides. Isomers of one complex are taken to interconvert freely.", "structures": "The lowest few forms of each molecule and the lowest path's saddles were relaxed in ωB97X-D3(BJ), in def2-TZVP with def2-SVP on C and H. So were that path's intermediates, and the reactants' complex and the deepest one where the potential binds them by over 34 kJ/mol, in one whole spin. That functional also gave the harmonic vibrations (by finite differences), the dipoles, the Mayer bond orders and the Hirshfeld charges, whose free atoms are spherical, spin-restricted Hartree–Fock ones.", "energies": "Single points on those structures in def2-TZVPD, with no counterpoise correction. ωB97M-V is the main method, and each molecule has the spin that is lowest in it. Open shells are unrestricted, and so is a singlet saddle, pair's complex or molecule with a partly filled d shell, where ωB97X-D3(BJ) finds that lower. Those states were tested for stability only in that functional, from which the others start. The d⁰ molecules of Cr, Ru and Os were tested too, unless a doubt says otherwise, but are taken as open shells only where all four functionals prefer that by 8 kJ/mol or more, since exact exchange favours it. Other singlet molecules are restricted and untested. r²SCAN has no exact exchange, and usually puts barriers too low. Spin–orbit coupling is left out, but for the levels of free O, OH and halogen atoms, which are from separate first-order PBE0 runs in our DFT code.", "CCSD(T)": "On restricted Hartree–Fock orbitals with a frozen core, in def2-TZVPP, plus MP2's change on going to def2-QZVPP. It isn't extrapolated to a complete basis. Transition metals' outer s and p shells, and the d shells of Ga to Br and In to I, are correlated in these valence bases with no counterpoise correction, which overbinds their saddles and complexes (by up to 26 kJ/mol, or 39%, in a few tests in MP2).", "thermal_terms": "Ideal gases at 1 bar, of rigid rotors with unscaled harmonic vibrations, each in one conformer. The entropy of modes under about 100 cm⁻¹ is damped by Grimme's formula. All the methods share these terms.", "rates": "Transition-state theory from the free reactants over each saddle, with Eckart's tunnelling. That is in series with their meeting, as hard spheres 5 Å across, and with the products' parting, by detailed balance with such a meeting (or for a single product, with its falling apart at kT/h). They're forward rates, in the limit of high pressure, with any complex in a steady state. An error of 10 kJ/mol changes one eightfold at 300 °C. The shared entropies' error can be tenfold too, and isn't in the spread."}, "known_errors": ["Against measurements on small molecules, ωB97M-V missed three of our five marks. Its reaction enthalpies are off by 7 kJ/mol on average (8%) in 27 cases with no transition metal, which passed, and by 20 (24%) in 14 with one, which missed. Its 16 rates of abstraction are off threefold on average, which passed. Its 12 other rates are off twentyfold, and their changes between like cases by 106%, which missed. The worst are its only two of transition metals: Ti(NMe2)4 with NH3 is ten million times too slow, for no known reason, and Fe(CO)4 with H2, which changes spin, 20,000 times too fast. Its 20 activation energies are off by 7 kJ/mol (42%), which missed. In that order CCSD(T), which lacks that Ti case, is off by 6%, 16%, elevenfold, eightfold and 21%. Four more cases have no calculated rate. Nearly all the rates are of silanes and germanes, and none is of Mo, W, Ru, Rh or Ir, nor of an exchange between centres, a silylation, an addition to an oxo or a transfer of O.", "In 47 random cases with a rate, most of them small, a separate search from other random starts gave one over ten times higher in 1 (2%), by 300,000 times, and over ten times lower in 2.", "DFT refines only the potential's lowest saddle for a stage, unless that fails. "], "molecules": {"Ru(NH2)2Cl2": {"spin": "singlet", "other_spins_over_it_kJ_mol": {"triplet": {"ωB97M-V": 33.9, "PW6B95-D3(BJ)": 32.4, "PBE0-D3(BJ)": 25.9, "r²SCAN-D4": 19.2}}, "reacting_bonds": ["Ru–Cl 2.22 Å, order 0.92"], "charges_e": ["Ru +0.57"], "dipole_D": 5.42, "symmetry_number": 1}, "NH3": {"spin": "singlet", "reacting_bonds": ["H–N 1.01 Å, order 1.00"], "dipole_D": 1.7, "symmetry_number": 3}, "Ru(NH2)3Cl": {"spin": "singlet", "reacting_bonds": ["Ru–N 1.85 Å, order 1.09"], "charges_e": ["Ru +0.61"], "dipole_D": 4.42, "symmetry_number": 3}, "HCl": {"spin": "singlet", "reacting_bonds": ["H–Cl 1.28 Å, order 0.99"], "dipole_D": 1.26, "symmetry_number": 1}}, "reaction_enthalpy_at_298_K_kJ_mol": {"ωB97M-V": 42.6, "PW6B95-D3(BJ)": 48.3, "PBE0-D3(BJ)": 46.2, "r²SCAN-D4": 48.6, "CCSD(T)": 45.7, "range": "6.0 kJ/mol, 13% of their mean size", "signs": "agree"}, "of_which_zero_point_kJ_mol": -8.7, "reaction_entropy_at_298_K_J_mol_K": -14.9, "ωB97M-V_reaction_free_energy_at_1_bar_kJ_mol": {"100 °C": 48.0, "200 °C": 48.8, "300 °C": 49.5, "400 °C": 49.9}, "paths": [{"whole_spin": "singlet", "tries": 76, "path": "The lowest found. A lower one may exist.", "stages": [{"no_barrier": "On the potential the free products can fall together into the reactants' complex with no barrier. ωB97X-D3(BJ) single points at 17 places on that approach, from +1 to -213 kJ/mol over those molecules in their lowest spins, show none over 4 kJ/mol, though one between two of them wouldn't show, and that functional and basis tend to bind more than ωB97M-V does."}], "lowest_complexes_found": [{"what": "the reactants' complex", "enthalpy_over_the_free_reactants_at_298_K_kJ_mol": {"ωB97M-V": -137.9, "PW6B95-D3(BJ)": -125.1, "PBE0-D3(BJ)": -132.9, "r²SCAN-D4": -130.2, "range": "12.8 kJ/mol, 10% of their mean size", "signs": "agree"}, "entropy_at_298_K_J_mol_K": -153.3, "parting": ["Ru–Cl 2.35 Å, order 0.81", "H–N 1.02 Å, order 0.95"], "forming": ["Ru–N 2.08 Å, order 0.55", "H–Cl 2.74 Å, order 0.04"], "charge_on_the_first_reactants_atoms_e": -0.32}]}], "rates": {"no_saddle": "The methods enter only by the reaction's free energy, so their agreement says nothing of the rate's error.", "°C": [100, 200, 300, 400], "log10_rate_constant_cm3_per_molecule_and_s": {"ωB97M-V": [-16.1, -14.7, -13.8, -13.1], "PW6B95-D3(BJ)": [-16.9, -15.4, -14.3, -13.6], "PBE0-D3(BJ)": [-16.6, -15.1, -14.1, -13.4], "r²SCAN-D4": [-16.9, -15.4, -14.4, -13.6], "CCSD(T)": [-16.5, -15.1, -14.1, -13.4], "range": [0.8, 0.7, 0.6, 0.5]}, "ωB97M-V_log10_chance_per_collision": [-6.9, -5.5, -4.7, -4.0], "ωB97M-V_limited_at_300_°C_by": "the products' parting, so this is only a ceiling, and the need to line up can make the real rate far lower"}, "doubts": ["Some of these results are doubtful; see the notes after them."], "notes_on_the_results": {"doubts": ["At 100 °C and 1 bar a complex's free energy in ωB97M-V is 80 kJ/mol under both the free reactants' and the products'. So once collisions have cooled it the pair can be held there, and the products may come far more slowly than this rate, which counts only free reactants."]}, "run_times": ["search over shapes, conformers and spins, with the learned potential OrbMol-v2, 4 runs (2 to 11 atoms): 10 to 53 s each on 4 vCPUs (AMD EPYC).", "ωB97X-D3(BJ) relaxations and vibrations, and single points in four functionals, in PySCF, 2 runs (9 to 11 atoms): 819 to 1,760 s each on 8 vCPUs (AMD EPYC).", "ωB97X-D3(BJ) relaxations and vibrations, and single points in four functionals, in PySCF, 2 runs (2 to 4 atoms): 8 to 16 s each on 4 vCPUs (AMD EPYC).", "search for a reaction's path, with the learned potential OrbMol-v2 (13 atoms): 298 s on 16 vCPUs (AMD EPYC).", "ωB97X-D3(BJ) single points along a path, in PySCF (13 atoms): 517 s on 8 vCPUs (AMD EPYC).", "ωB97X-D3(BJ) relaxation of a complex, its vibrations, and single points in four functionals, in PySCF (13 atoms): 1,383 s on 8 vCPUs (AMD EPYC).", "CCSD(T) in a triple-zeta basis, and MP2 in that and a quadruple-zeta one, in PySCF (9 atoms): 1,063 s on 8 vCPUs (AMD EPYC).", "CCSD(T) in a triple-zeta basis, and MP2 in that and a quadruple-zeta one, in PySCF, 2 runs (2 to 4 atoms): 4 to 8 s each on 4 vCPUs (AMD EPYC).", "CCSD(T) in a triple-zeta basis, and MP2 in that and a quadruple-zeta one, in PySCF (11 atoms): 659 s on 16 vCPUs (AMD EPYC)."]}